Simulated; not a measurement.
{"formula": "Fr4RbHg3F12", "space_group": "Im-3m", "property": "a calculation that gave no result", "of": {"calculation": "the phonons' Boltzmann equation", "settings": {"functional": "r2SCAN", "temperature": 300, "grain": 100}}, "method": {"name": "the phonons' Boltzmann equation, for the crystal as relaxed in r²SCAN", "program": "dft"}, "notes": ["The remaining notes are on the crystal's structure and ground state.", "Nearly all the compounds of Fr from which the hull is built are copies of like elements' compounds, so a missing competing phase is likelier than usual.", "Without a U, r²SCAN can turn an insulating oxide or halide with moments into a metal.", "r²SCAN can give a metal moments that are too large, or that the real one lacks, and can choose the wrong order."], "caution": "The crystal's structure or ground state is in some doubt; see the notes after the results.", "structure": {"cell": {"a": 9.431}, "sites": [["Fr", "8c", 0.25, 0.25, 0.25], ["Rb", "2a", 0, 0, 0], ["Hg", "6b", 0, 0.5, 0.5], ["F", "12d", 0.25, 0, 0.5], ["F", "12e", 0.2774, 0, 0]], "relaxed_in": "r²SCAN", "starting_structure": "a guess, made by putting other elements into another crystal's structure, with its cell estimated from like compounds, by learned potentials and a fit to DFT's volumes"}, "ground_state": {"method": "r²SCAN", "program": "dft", "energy_above_hull_meV_per_atom": 0, "magnetic_order": "ferromagnetic", "kind_of_order_is_decided_in_this_method": false}, "notes_on_the_results": {"notes": ["The conductivity isn't settled, since in 1 of the first 2 pairs of displaced supercells the electrons settled with other magnetic moments than the crystal's at rest. The supercells have other k-points and another smearing than the ground state, which can change a metal's moments too.", "The remaining notes are on the crystal's structure and ground state.", "The ground state's Fermi level lies about 0.2 eV below a gap of about 2.7 eV, with 1 hole between them for every 20 atoms. A functional without exact exchange, or a high symmetry, can spread out a carrier that the real crystal traps."]}, "run_times": {"this_calculation": ["Drawing of randomly displaced supercells: 1 s on 4 vCPUs (AMD EPYC).", "r²SCAN single point, 4 runs (spin-polarised): from 6.3 min (60 atoms, 18 k-points) to 36 min (100 atoms, 12 k-points) on 16 vCPUs (Intel Xeon), summing to 75 min.", "Together these used 20 vCPU-hours."]}}